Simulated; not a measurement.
{"formula": "In2ZrS3", "space_group": "P2_1/m", "property": "phonon spectrum", "method": {"name": "harmonic phonons by finite displacements in r²SCAN+rVV10", "program": "The DFT code for the forces and phonopy 4.13 for the interpolation, with our own scripts for the force constants and sums", "known_error": "In our tests of r²SCAN on insulators without moments, the highest optical frequency at Γ, without any longitudinal shift, was typically 1.3% from the measured one (91 crystals) and the entropy at 298 K 1.2% (62), with nine in ten within about 6 and 4%, but one soft polar mode was 30% too low."}, "notes": ["The force constants are from frozen waves at 8 distinct wavevectors, on a superlattice that is at least 7 Å across. The softest waves were calculated again with more k-points.", "The band gap in r²SCAN+rVV10 is too small for Born charges, so the LO–TO splitting is left out near Γ, and the top of each band of modes may be too low. So may the highest frequency, and any gap between the bands may be too wide or not be real.", "The sums over the modes are given whether or not the crystal survives to each temperature, and leave out anharmonicity and thermal expansion.", "An instability between the calculated wavevectors could be missed, as could a weak one to a uniform strain.", "The Debye temperature is that of a Debye spectrum with the same mean frequency, and can lie far from the usual one, which rests on the sound waves.", "The dispersion's lines are in the reciprocal axes of the conventional cell, and run from Γ up to the wave that doubles the primitive cell. A point with * is interpolated, which is least sure for the lowest branches, and can make a real mode imaginary. On a superlattice under 10 Å across, a low mode with * can be off by half or more, as one was in our test of HfVGe. Without the LO–TO splitting, its longitudinal modes may be too low at ζ = 0, and any interpolated point is less sure.", "Wavevectors q are in the reciprocal axes of the conventional cell."], "caution": "Some of these results are doubtful; see the notes after them.", "structure": {"cell": {"a": 8.875, "b": 3.709, "c": 9.068, "beta": 99.95}, "sites": [["In", "2e", -0.0043, 0.25, 0.1807], ["In", "2e", 0.751, 0.25, 0.5501], ["Zr", "2e", 0.4094, 0.25, 0.8257], ["S", "2e", 0.1516, 0.25, 0.6613], ["S", "2e", 0.4959, 0.25, 0.3281], ["S", "2e", 0.6767, 0.25, 0.0057]], "relaxed_in": "r²SCAN+rVV10", "starting_structure": "a guess, made by putting other elements into another crystal's structure, and relaxing or resizing it with learned potentials"}, "values": {"has_imaginary_modes": null, "highest_frequency_cm-1": 328, "optical_frequencies_at_gamma_cm-1": [35, 36, 41, 48, 49, 50, 54, 56, 63, 79, 80, 86, 106, 108, 137, 156, 162, 170, 177, 183, 194, 200, 205, 239, 245, 246, 261, 271, 283, 290, 294, 320, 326], "frequencies_at_zone_boundary_cm-1": {"q = (1/2, 0, 0)": [12, 23, 32, 32, 33, 47, 48, 51, 51, 54, 60, 68, 79, 83, 85, 105, 109, 138, 161, 166, 173, 178, 184, 194, 203, 203, 240, 245, 254, 260, 275, 288, 293, 312, 322, 325], "q = (1/2, 0, 1/2)": [19, 27, 27, 32, 38, 42, 49, 50, 55, 59, 65, 69, 79, 81, 88, 94, 111, 135, 162, 167, 170, 176, 177, 192, 203, 212, 241, 244, 252, 260, 274, 282, 288, 320, 322, 324], "q = (0, 0, 1/2)": [23, 28, 28, 31, 37, 42, 48, 51, 52, 60, 61, 70, 77, 78, 91, 94, 106, 140, 164, 164, 168, 175, 177, 192, 205, 219, 240, 245, 261, 265, 276, 283, 289, 310, 318, 326], "q = (0, 1/2, 1/2)": [30, 30, 40, 40, 45, 45, 59, 59, 73, 73, 79, 79, 95, 95, 120, 120, 165, 165, 180, 180, 193, 193, 215, 215, 235, 235, 247, 247, 259, 259, 267, 267, 289, 289, 323, 323], "q = (1/2, 1/2, 1/2)": [32, 32, 40, 40, 45, 45, 59, 59, 67, 67, 81, 81, 95, 95, 119, 119, 170, 170, 176, 176, 191, 191, 216, 216, 236, 236, 246, 246, 257, 257, 266, 266, 290, 290, 323, 323], "q = (0, 1/2, 0)": [33, 33, 36, 36, 42, 42, 60, 60, 72, 72, 76, 76, 95, 95, 122, 122, 169, 169, 174, 174, 189, 189, 213, 213, 238, 238, 248, 248, 255, 255, 271, 271, 289, 289, 323, 323], "q = (1/2, 1/2, 0)": [34, 34, 36, 36, 40, 40, 60, 60, 68, 68, 78, 78, 95, 95, 122, 122, 168, 168, 172, 172, 189, 189, 215, 215, 240, 240, 247, 247, 255, 255, 264, 264, 289, 289, 324, 324]}, "dispersion_cm-1": {"(ζ, 0, 0)": {"ζ = 0": [0, 0, 0, 35, 36, 41, 48, 49, 50, 54, 56, 63, 79, 80, 86, 106, 108, 137, 156, 162, 170, 177, 183, 194, 200, 205, 239, 245, 246, 261, 271, 283, 290, 294, 320, 326], "ζ = 1/4*": [8, 12, 28, 34, 36, 38, 48, 50, 51, 54, 57, 67, 79, 84, 85, 106, 108, 138, 158, 168, 168, 177, 184, 194, 201, 205, 240, 245, 250, 260, 274, 286, 289, 303, 321, 327], "ζ = 1/2": [12, 23, 32, 32, 33, 47, 48, 51, 51, 54, 60, 68, 79, 83, 85, 105, 109, 138, 161, 166, 173, 178, 184, 194, 203, 203, 240, 245, 254, 260, 275, 288, 293, 312, 322, 325]}, "(0, ζ, 0)": {"ζ = 0": [0, 0, 0, 35, 36, 41, 48, 49, 50, 54, 56, 63, 79, 80, 86, 106, 108, 137, 156, 162, 170, 177, 183, 194, 200, 205, 239, 245, 246, 261, 271, 283, 290, 294, 320, 326], "ζ = 1/4*": [28, 29, 33, 37, 44, 46, 50, 61, 64, 68, 71, 73, 92, 104, 105, 128, 149, 151, 170, 176, 186, 192, 199, 200, 220, 228, 238, 245, 252, 263, 274, 275, 277, 291, 309, 311], "ζ = 1/2": [33, 33, 36, 36, 42, 42, 60, 60, 72, 72, 76, 76, 95, 95, 122, 122, 169, 169, 174, 174, 189, 189, 213, 213, 238, 238, 248, 248, 255, 255, 271, 271, 289, 289, 323, 323]}, "(0, 0, ζ)": {"ζ = 0": [0, 0, 0, 35, 36, 41, 48, 49, 50, 54, 56, 63, 79, 80, 86, 106, 108, 137, 156, 162, 170, 177, 183, 194, 200, 205, 239, 245, 246, 261, 271, 283, 290, 294, 320, 326], "ζ = 1/4*": [15, 19, 25, 34, 35, 41, 48, 50, 51, 56, 57, 67, 78, 83, 83, 103, 108, 139, 159, 165, 168, 177, 179, 193, 205, 211, 240, 245, 256, 261, 275, 279, 289, 300, 323, 326], "ζ = 1/2": [23, 28, 28, 31, 37, 42, 48, 51, 52, 60, 61, 70, 77, 78, 91, 94, 106, 140, 164, 164, 168, 175, 177, 192, 205, 219, 240, 245, 261, 265, 276, 283, 289, 310, 318, 326]}}, "density_of_states": {"bin_width_cm-1": 20, "percent_of_modes": [1, 11, 10, 11, 6, 4, 3, 2, 9, 7, 6, 4, 8, 7, 6, 4, 2]}, "mean_frequency_cm-1": 156, "mean_frequency_by_element_cm-1": {"In": 60, "Zr": 152, "S": 222}, "debye_temperature_of_the_mean_frequency_K": 300, "widest_gap_cm-1": 0, "zero_point_energy_meV_per_atom": 29.1, "vibrational_free_energy_meV_per_atom": {"50 K": 28, "100 K": 21, "200 K": -3, "298 K": -38, "600 K": -189, "1000 K": -449}, "vibrational_entropy_J_per_K_mol_atoms": {"50 K": 7.5, "100 K": 16.4, "200 K": 29.8, "298 K": 38.9, "600 K": 55.8, "1000 K": 68.4}, "isochoric_heat_capacity_J_per_K_mol_atoms": {"50 K": 9.6, "100 K": 16.4, "200 K": 21.9, "298 K": 23.4, "600 K": 24.6, "1000 K": 24.8}, "isochoric_specific_heat_at_298_K_J_per_g_K": 0.337, "mean_on_site_force_constant_N_per_m": {"In": 33, "Zr": 157, "S": 102}, "rms_displacement_along_one_axis_at_298_K_Å": null, "rms_displacement_along_one_axis_at_0_K_Å": null, "rms_displacement_by_axis_at_298_K_Å": null}, "ground_state": {"method": "r²SCAN+rVV10", "program": "dft", "energy_above_hull_meV_per_atom": 32, "magnetic_order": "none"}, "notes_on_the_results": {"notes": ["With so small a gap the electrons are smeared by 0.15 eV, as a metal's are, which can put some of them across it.", "The zone's boundary is listed only where a wave doubles the cell. The softest mode there has 58% of its kinetic energy on In, 22% on S and 21% on Zr, and moves the atoms mostly along b.", "The spectrum has no gap wider than 6 cm⁻¹.", "A mode at Γ or on the zone's boundary is too soft, beside the calculation's noise, to be sure of its frequency or that it's real, so the displacements are unsettled and may be far off, and the sums at 50 to 200 K are less sure than the rest.", "The remaining notes are on the crystal's structure and ground state.", "The crystal's relaxation moved far from the starting structure.", "In r²SCAN+rVV10, a gap as narrow as this crystal's is often half the real one, or less."]}, "run_times": {"this_property": ["r²SCAN+rVV10 single point, 134 runs: from 12 s (12 atoms, 240 k-points) to 2.0 min (24 atoms, 288 k-points) on 16 vCPUs, summing to 2.0 h.", "phonopy, phonon spectrum and thermal properties from given force constants (12 atoms): 2 s on 4 vCPUs (Intel Xeon).", "phonopy, phonon density of states from given force constants (12 atoms): 2 s on 4 vCPUs (Intel Xeon).", "phonopy, phonon dispersion from given force constants (12 atoms): 1 s on 4 vCPUs (Intel Xeon).", "Together these used 32 vCPU-hours."]}}